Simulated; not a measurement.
{"formula": "RbP7", "space_group": "Pbcm", "property": "Bader charges", "method": {"name": "r²SCAN+rVV10, with Bader's analysis of the density", "program": "our DFT code", "known_error": "In our tests on over 100 crystals, our DFT code's and VASP's mean charges of an element differed by 0.01 e in the median, and by about 0.3 e at most, in perchlorates, where our DFT code's match a calculation with all the electrons."}, "notes": ["Sites are numbered by element in the order of the structure's list, and are given only where an element's atoms differ by 0.05 e or more.", "A Bader charge is not an oxidation state: in a salt it's usually smaller, and in an alloy it also counts how the atoms share the space.", "Our own script averages the atoms' charges, and gives any maximum of the density on a bond between two like atoms of a non-metal or metalloid to those atoms.", "The remaining notes are on the crystal's structure and ground state.", "The gap in r²SCAN+rVV10 is typically 20 to 30% too narrow, by our tests."], "values": {"mean_charges_e": {"Rb": 0.83, "P": -0.12}, "charges_of_unlike_sites_e": {"P1": -0.15, "P2": -0.27, "P3": -0.06, "P4": -0.1, "P5": -0.07}, "mean_basin_volumes_Å3": {"Rb": 28.6, "P": 24.1}}, "structure": {"cell": {"a": 8.824, "b": 9.247, "c": 9.686}, "sites": [["Rb", "4c", 0.2072, 0.25, 0], ["P", "4d", 0.0782, 0.6883, 0.25], ["P", "4d", 0.2469, 0.5225, 0.25], ["P", "4d", 0.4464, 0.6561, 0.25], ["P", "8e", 0.1659, 0.6187, 0.6346], ["P", "8e", 0.4036, 0.6777, 0.5909]], "relaxed_in": "r²SCAN+rVV10", "starting_structure": "a guess, made by putting other elements into another crystal's structure, and relaxing or resizing it with learned potentials"}, "ground_state": {"method": "r²SCAN+rVV10", "program": "our DFT code", "energy_above_hull_meV_per_atom": 0, "magnetic_order": "none"}, "run_times": {"this_property": ["Our DFT code, r²SCAN+rVV10 single point with Bader charges (32 atoms, 54 k-points): 39 s on 16 vCPUs (Intel Xeon)."]}}